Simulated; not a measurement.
{"formula": "K8AlSb4", "space_group": "Fd-3m", "property": "Bader charges", "method": {"name": "r²SCAN+rVV10, with Bader's analysis of the density", "program": "our DFT code", "known_error": "In our tests on over 100 crystals, our DFT code's and VASP's mean charges of an element differed by 0.01 e in the median, and by about 0.3 e at most, in perchlorates, where our DFT code's match a calculation with all the electrons."}, "notes": ["A Bader charge is not an oxidation state: in a salt it's usually smaller, and in an alloy it also counts how the atoms share the space.", "Our own script averages the atoms' charges, and gives any maximum of the density on a bond between two like atoms of a non-metal or metalloid to those atoms.", "Electrons between the atoms, as in an electride, count as an atom's unless the density has a maximum there.", "The values leave out spin–orbit coupling."], "caution": "The crystal's structure or ground state is in some doubt; see the notes after the results.", "values": {"mean_charges_e": {"K": 0.72, "Al": 1.43, "Sb": -1.81}, "mean_basin_volumes_Å3": {"K": 25.2, "Al": 12.8, "Sb": 65.5}}, "structure": {"origin_choice": 2, "cell": {"a": 16.068}, "sites": [["K", "16c", 0, 0, 0], ["K", "48f", 0.4025, 0.125, 0.125], ["Al", "8a", 0.125, 0.125, 0.125], ["Sb", "32e", 0.2252, 0.2252, 0.2252]], "relaxed_in": "r²SCAN+rVV10", "starting_structure": "a guess, made by putting other elements into another crystal's structure, and relaxing or resizing it with learned potentials"}, "ground_state": {"method": "r²SCAN+rVV10", "program": "our DFT code", "energy_above_hull_meV_per_atom": 29, "magnetic_order": "ferromagnetic", "kind_of_order_is_decided_in_this_method": false}, "notes_on_the_results": {"notes": ["The basins leave out 8% of the cell, where the density is under 0.001 electrons per bohr³.", "The remaining notes are on the crystal's structure and ground state.", "The magnetic order is undecided, since a rougher run with opposed spins, which are slight within the atomic spheres, ended near or below parallel spins and wasn't followed up. DFT often gives a metal weak moments that the real one lacks, so this one's may not be real.", "The ground state's Fermi level lies less than 0.1 eV below a gap of about 0.6 eV, with 2 holes between them for every 26 atoms.", "The moments vanish in a run with spin–orbit coupling, so the magnetic order that is given may exist only without it."]}, "run_times": {"this_property": ["Our DFT code, r²SCAN+rVV10 single point with Bader charges (26 atoms, 5×5×5 k-mesh, spin-polarised): 90 s on 16 vCPUs (Intel Xeon)."]}}